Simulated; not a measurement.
{"what": "One Xe atom of 50 eV hits bare Si(100), with buckled dimers (p(2×2)), along the normal, as an ion from a plasma would", "aimed_at": "a point 0.1 Å from the highest Si atom", "series": "Other records change one of the energy, the projectile, the angle, the aim and the surface.", "method": "Born–Oppenheimer dynamics on r²SCAN forces from plane-wave PAW DFT in VASP, at a cutoff of 400 eV, with the PAW files Si_GW, H_GW and Xe_GW, the Γ point, Gaussian smearing of 0.08 eV and no dipole correction. Our script moved the atoms by velocity Verlet, with a varying time step. The slab was relaxed in r²SCAN, to forces of 0.04 eV/Å, and starts at rest, with no thermal or zero-point motion. The Xe arrives as a neutral atom with 50 eV far from the surface, and stands for an ion that has been neutralised on its way in. The atoms at the slab's back are on weak springs, with friction and a mass of at least 16 daltons, so that they take up the shock as a deep solid would. Atoms over 6.1 Å to the side of the first contact have a weaker friction, which takes up what would have spread sideways, unless the projectile has touched them or they're off their sites. Spin-polarised states are tried as atoms come loose. They're also tried every 70 steps while a bond is broken. If a trial's state is lower, and the atom or group that gains the moment is loose, that gets the difference back as motion, having been pulled back by too high a state. Otherwise the difference is lost. Whatever comes clear of the slab is taken out of the cell, and its energy is corrected for the rest of its way by calculating it and the slab apart. The run ends 60 fs after the last atom had 1 eV or was on its way out, or at a limit of time or steps. It goes on for up to 510 fs after the hardest collision while a halogen, or a projectile heavier than He, is driven in and most of the energy is potential, since it may then rebound. If a bond has changed, an atom other than H is over 2 Å from its place, or the slab has gained or lost an atom, it's then relaxed with its back held, which is a sudden quench. Any fall to another spin state that VASP made by itself, between trials, counts in the total's error.", "surface": "The slab was cut from the bulk crystal, with 7 atomic layers and an H-capped back. The lowest 2 layers and their H are held. The p(2×2) buckling stands in for the real face's closely related c(4×2). For this impact it was repeated sideways, to 2 times the area and thickened by 2.7 Å of its crystal. The cell is Si₁₄₄H₃₂, over 236 Å², and 11.9 Å thick. Here only 64 atoms count as its back, and the rest are free.", "known_errors": "This is one trajectory, and no yield or mean. The first collision changes smoothly with the aim and the energy, but what leaves and what damage stays can change wholly with a shift of a few tenths of an Å, as a real surface's vibrations would bring. The surface is undamaged, where one under a plasma is soon disordered. The electrons stay in their ground state, so an ion's neutralisation energy and any heating of the electrons are left out. Along the part of its path that lies no more than 1 Å outside the slab, Lindhard and Scharff's formula puts the projectile's loss to them at 1.5 eV (3% of its energy), which is only a rough guide for so slow an atom. The usual cells' sizes and frictions were tested with the learned potential NEP89 and a ZBL repulsion, on 780 impacts of Ar at 25 to 75 eV on 13 surfaces, against cells of about 800 to 1,500 atoms, which for the amorphous ones were wider but no deeper. The projectile's fate was the same in 97%, and the energy that it kept differed by a mean 0.4% of the impact's. Where either cell lost an atom off its top, both lost as many in about 70%. The counts of broken bonds differed by 28% of their mean. This sort of impact hasn't been checked against measurements.", "depths": "Depths count down from the host's top, which is the highest atom of its own elements in the slab at rest, outside any loose molecule, and are negative above that. Bonds are judged by distance.", "first_atoms_near_the_line_of_flight_in_r²SCAN": [{"atom": "Si", "depth_Å": 0.01, "off_the_line_by_Å": 0.1, "bonded_to": "3 Si", "its_shortest_bond_Å": 2.32}, {"atom": "Si", "depth_Å": 1.45, "off_the_line_by_Å": 1.82, "bonded_to": "4 Si", "its_shortest_bond_Å": 2.33}, {"atom": "Si", "depth_Å": 1.45, "off_the_line_by_Å": 1.99, "bonded_to": "4 Si", "its_shortest_bond_Å": 2.33}, {"atom": "Si", "depth_Å": 4.31, "off_the_line_by_Å": 1.22, "bonded_to": "4 Si", "its_shortest_bond_Å": 2.33}], "outcome_in_r²SCAN": "The Xe is still trapped at the end, and once relaxed lies 4.4 Å beneath the host's top, 3.01 Å from the nearest Si. Nothing leaves within 546 fs. Once relaxed, atoms of the slab that have moved by over 1 Å: 7 Si (the deepest began 8.2 Å beneath the host's top). The furthest move is 7.20 Å. Bonds between its remaining atoms that are broken: 15 Si–Si. New ones: 26 Si–Si (2.25 to 2.74 Å).", "the_trajectory_in_r²SCAN": {"fs": 546, "steps": 222, "the_projectile's_greatest_depth_Å": 5.56, "its_closest_approaches_Å": {"Si": 1.83}, "falls_to_a_lower_electronic_state": ["0.17 eV at 109 fs"], "greatest_kinetic_energy_of_one_of_the_slab's_atoms_eV": {"Si": {"in_the_trajectory": 22.61, "from_a_head-on_collision_of_two_free_atoms": 29.03}}, "where_the_energy_is_at_the_end_eV": {"the_motion_of_all_that_left": 0.0, "the_motion_of_all_that_stayed": 7.07, "potential_energy": 22.66, "taken_up_by_friction": 19.9, "lost_in_changes_of_electronic_state": 0.17, "lost_by_the_total's_error": 0.19}, "some_steps": {"columns": ["fs", "the projectile's depth, Å", "its kinetic energy, eV", "its nearest atom, Å", "the slab's kinetic energy, eV", "the potential energy, eV"], "rows": [[1.3, -4.14, 50.0, "Si 4.15", 0.0, 0.0], [8.9, -3.49, 49.86, "Si 3.50", 0.0, 0.13], [16.5, -2.84, 49.17, "Si 2.86", 0.02, 0.8], [24.2, -2.19, 47.13, "Si 2.27", 0.27, 2.59], [32.2, -1.55, 37.94, "Si 1.85", 4.33, 7.74], [34.0, -1.42, 34.46, "Si 1.83", 7.1, 8.47], [42.3, -0.89, 22.74, "Si 2.12", 21.18, 6.07], [54.0, -0.26, 18.0, "Si 2.73", 23.98, 7.99], [111.3, 2.27, 6.66, "Si 2.22", 15.76, 27.21], [228.4, 4.75, 2.15, "Si 2.83", 9.38, 31.75], [354.4, 5.32, 1.06, "Si 2.62", 7.89, 27.93], [522.4, 4.96, 0.27, "Si 2.89", 6.75, 23.43]]}}, "the_hardest_collision": {"about": "The step with the greatest force on the projectile, before anything had left. Its potential energy counts from the slab at rest and the projectile far away, and is a single point in each method on r²SCAN's structures. ", "fs": 34.0, "depth_Å": -1.42, "nearest_atom": "Si", "distance_Å": 1.83, "r²SCAN_force_eV_per_Å": 28.7, "the_projectile's_kinetic_energy_eV": 34.46, "potential_energy_eV": {"r²SCAN": 8.47, "r²SCAN+rVV10": 8.27, "PBEsol": 7.83, "RPBE": 8.89, "HSE06": 8.55}, "the_methods'_spread": "1.06 eV, which is 2% of the impact's energy"}, "afterwards": {"about": "The slab was relaxed in r²SCAN to forces of 0.07 eV/Å, which can leave a few tenths of an eV of strain. The lasting energy is that of this slab over the untouched slab's and the free projectile's. The other methods' are single points on r²SCAN's structures. One k-point couples the damage to its periodic images, so each method's value includes +1.74 eV, by which a shifted 2×2 mesh changes r²SCAN's on the same structures.", "lasting_energy_eV (negative is downhill)": {"r²SCAN": 15.74, "r²SCAN+rVV10": 15.25, "PBEsol": 12.21, "RPBE": 14.73}, "methods_on_its_sign": "they agree", "starting_places_with_no_like_atom_within_1_Å": "7 Si", "net_moment_before_and_after_μB": [0.0, 2.0], "the_projectile's_place": "-0.76 0.58 -4.44", "the_furthest_moves_of_over_1_Å": ["Si from -0.09 -0.03 -0.01 to 0.22 -0.12 -7.20", "Si from 2.19 -2.32 -5.55 to 4.98 -4.97 -8.01", "Si from -0.60 0.47 -5.55 to 1.31 1.19 -9.13", "Si from 1.47 -1.60 -0.71 to 1.64 -1.83 -3.84", "Si from 0.79 -0.92 -4.31 to 1.63 -1.69 -6.13", "Si from -1.93 1.80 -4.08 to -2.72 2.69 -3.12", "Si from 2.18 0.41 -8.24 to 3.12 1.22 -7.40"]}, "starting_structure": {"about": "36 atoms at and beneath the first contact, relaxed in r²SCAN. All places are in Cartesian Å, with x and y from the aim, and z from the host's top. The line of flight crosses x = y = 0 at z = -0.01.", "cell": [[10.872, 10.872, 0.0], [-10.872, 10.872, 0.0], [0.0, 0.0, 25.9]], "r²SCAN_gap_on_these_k-points_eV": 0.43, "atoms": ["Si 4.44 0.87 0.00", "Si -1.00 -4.56 0.00", "Si -1.00 6.31 0.00", "Si -6.43 0.87 0.00", "Si -0.09 -0.03 -0.01", "Si -3.97 3.84 -0.70", "Si 1.47 -1.60 -0.71", "Si 2.88 2.43 -0.71", "Si -2.56 -3.00 -0.71", "Si 0.66 -3.66 -1.43", "Si -4.78 1.78 -1.43", "Si 6.10 1.78 -1.43", "Si 3.53 -0.79 -1.44", "Si -1.91 4.65 -1.43", "Si -1.91 -6.22 -1.43", "Si 0.82 1.62 -1.45", "Si -1.75 -0.95 -1.45", "Si 3.69 4.49 -1.45", "Si -4.62 -3.81 -1.45", "Si -0.55 3.14 -2.67", "Si -3.26 0.42 -2.67", "Si 4.89 -2.30 -2.68", "Si 2.17 -5.02 -2.67", "Si 2.18 0.41 -2.98", "Si -0.54 -2.30 -2.98", "Si 4.90 3.13 -2.98", "Si -3.26 -5.02 -2.98", "Si -1.93 1.80 -4.08", "Si 0.84 4.47 -4.08", "Si -4.60 -0.96 -4.08", "Si 3.51 -3.64 -4.08", "Si 0.79 -0.92 -4.31", "Si 3.55 1.75 -4.31", "Si -1.88 -3.68 -4.31", "Si -0.60 0.47 -5.55", "Si 2.19 -2.32 -5.55"]}, "run_times": ["r²SCAN relaxation in VASP (176 atoms): 1,310 s on 32 vCPUs (Intel Xeon).", "single points of a free atom or molecule in VASP, in several spin states (r²SCAN) (1 atoms): 139 s on 16 vCPUs (AMD EPYC).", "a leg of a r²SCAN trajectory in VASP, 5 runs (177 atoms): 7,201 to 7,431 s each on 32 vCPUs (AMD EPYC, Intel Xeon).", "single points in VASP (r²SCAN, r²SCAN+rVV10, PBEsol, RPBE), 3 runs (176 to 177 atoms): 286 to 655 s each on 32 vCPUs (AMD EPYC).", "single points of a free atom or molecule in VASP, in several spin states (r²SCAN, r²SCAN+rVV10, PBEsol, RPBE) (1 atoms): 111 s on 16 vCPUs (AMD EPYC).", "r²SCAN relaxation in VASP, after an impact (177 atoms): 4,438 s on 32 vCPUs (AMD EPYC).", "single point in VASP (r²SCAN), 2 runs (176 to 177 atoms): 540 to 1,567 s each on 32 vCPUs (AMD EPYC, Intel Xeon).", "r²SCAN single point in VASP, with Bader's charges by critic2 (176 atoms): 283 s on 32 vCPUs (AMD EPYC).", "single points in VASP (r²SCAN, HSE06), 2 runs (176 to 177 atoms): 1,723 to 2,595 s each on 32 vCPUs (AMD EPYC).", "single points of a free atom or molecule in VASP, in several spin states (r²SCAN, HSE06) (1 atoms): 59 s on 16 vCPUs (Intel Xeon)."]}